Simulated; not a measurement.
{"formula": "SrCu5As3", "space_group": "Cmcm", "property": "orbital make-up of the electronic states", "method": {"name": "r²SCAN, with Löwdin's projections of the states", "program": "our DFT code", "known_error": "In our tests on 61 crystals, our DFT code and VASP agreed within 0.05 eV on a centre and 1 point on a share nine times in ten, but another choice of orbitals often changes a share by 10 to 60% of itself, and typically moves a centre by 0.1 eV, or by 0.3 for an early metal's d and 0.7 for a metal's p."}, "notes": ["Our DFT code projects the states on free atoms' orbitals, made orthogonal by Löwdin's method, and our own script averages over energy, so counts and shares are approximate.", "A shell's centre is the mean energy of the middle 80% of its filled states, over all its element's atoms, and its marks are the means around their 10% and 90% points. Its count includes its share of the bonds, so a formally empty shell has one too.", "Energies are from the Fermi level, and states are counted down to −12 eV, or −17 for As 4s and As 4p. A shell may have gaps between its marks, so its centre is a mean and needn't be a level. Weight in a distant band can pull a mark far out, and the centre too.", "Densities of states are of both spins, and are converged to about 5%, except beside narrow peaks and in dips. Those at the Fermi level are averaged over about 0.1 eV, so beside a steep edge they take in its tail.", "The rest of the states lies in shells that aren't named, such as most elements' outer s, or in no orbital, as between the atoms. Most metals' empty p shells aren't projected on, so their neighbours' counts and shares take in part of that weight.", "The empty d shell of Sr is projected on for the shares, and not for the counts.", "The d shell of Sr is wide enough to take in part of the neighbours' states, so its weight at the Fermi level can be too high."], "values": {"filled_shells": {"Cu 3d": {"electrons_per_atom": 9.7, "centre_eV": -3.21, "lower_mark_eV": -4.6, "upper_mark_eV": -2.0}, "As 4s": {"electrons_per_atom": 1.7, "centre_eV": -11.6, "lower_mark_eV": -12.8, "upper_mark_eV": -5.5}, "As 4p": {"electrons_per_atom": 4.3, "centre_eV": -3.79, "lower_mark_eV": -6.4, "upper_mark_eV": -0.7}}, "states_at_the_fermi_level_per_eV_per_atom": 0.34, "mean_states_per_eV_per_atom_in_ranges_from_the_fermi_level": {"−1.5 to 0 eV": 0.44, "−0.3 to 0 eV": 0.37, "0 to 0.3 eV": 0.3, "0 to 1.5 eV": 0.15}, "shares_at_the_fermi_level_percent": {"As 4p": 52, "Cu 3d": 29, "Sr 4d": 5, "As 4s": 4, "the rest": 9}, "states_at_the_fermi_level_per_eV_per_atom_of_its_element": {"Sr 4d": 0.17, "Cu 3d": 0.18, "As 4s": 0.04, "As 4p": 0.53}}, "structure": {"cell": {"a": 3.932, "b": 12.55, "c": 12.138}, "sites": [["Sr", "4c", 0, 0.1644, 0.25], ["Cu", "4a", 0, 0, 0], ["Cu", "8f", 0, 0.1876, 0.5623], ["Cu", "8f", 0, 0.446, 0.1457], ["As", "4c", 0, 0.8803, 0.25], ["As", "8f", 0, 0.3784, 0.5493]], "relaxed_in": "r²SCAN", "starting_structure": "a guess, made by putting other elements into another crystal's structure, and relaxing or resizing it with learned potentials"}, "ground_state": {"method": "r²SCAN", "program": "our DFT code", "energy_above_hull_meV_per_atom": 1, "magnetic_order": "none"}, "notes_on_the_results": {"notes": ["Within 1.5 eV of the Fermi level the density of states, per eV and atom and averaged over about 0.1 eV, is highest (0.59) at −0.65 eV. Within 1.5 eV of the Fermi level it is lowest (0.005) at +1.25 eV."]}, "run_times": {"this_property": ["Our DFT code, r²SCAN single point with density of states, 2 runs (18 atoms, 300 k-points, 1,944-point k-mesh for the density of states): 4.0 to 4.2 min each on 16 vCPUs (Intel Xeon).", "Of these, the runs added for the analysis of the shells (methods run: r²SCAN) used 66 vCPU-minutes.", "Of these, the runs added for the analysis of the Fermi level (methods run: r²SCAN) used 64 vCPU-minutes.", "A calculation may also rest on runs that weren't added for it."]}}